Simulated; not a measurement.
{"formula": "KRaBiTeO6", "space_group": "P4/nmm", "property": "band gap", "method": {"name": "HSE06, without phonons or spin–orbit coupling, but for the values that name the coupling", "program": "dft", "known_error": "In our tests on 56 compounds of Tl, Pb or Bi, HSE06 without spin–orbit coupling missed the measured gap by 0.5 eV on average, and was usually too wide."}, "notes": ["HSE06's band edges were sought on its k-mesh, at points where the ground state's bands lie at or near their edges, and where its own levels pointed to a narrower gap. So a place that symmetry doesn't fix is usually taken from those bands, and is only rough.", "The change that spin–orbit coupling makes to the gap is from HSE06 made self-consistent with it.", "In our tests on 16 gaps under 4 eV, HSE06 with the coupling was 0.2 eV narrower than measured on average, and it can be 1 eV narrower in an ionic crystal.", "Coordinates of k are in the reciprocal axes of the conventional cell.", "The remaining notes are on the crystal's structure and ground state.", "Nearly all the compounds of Ra from which the hull is built are copies of like elements' compounds, so a missing competing phase is likelier than usual."], "values": {"band_gap_eV": 2.53, "gap_type": "indirect", "valence_top_at": "M", "conduction_bottom_at": "near k = (0.47, 0, 0.5)", "least_direct_gap_eV": 3.77, "least_direct_gap_at": "near k = (0.33, 0, 0.33)", "band_gap_with_spin_orbit_eV": 2.29, "least_direct_gap_with_spin_orbit_eV": 2.87}, "structure": {"origin_choice": 2, "cell": {"a": 6.015, "c": 8.588}, "sites": [["K", "2a", 0.75, 0.25, 0], ["Ra", "2b", 0.75, 0.25, 0.5], ["Bi", "2c", 0.25, 0.25, 0.2295], ["Te", "2c", 0.25, 0.25, 0.7509], ["O", "2c", 0.25, 0.25, 0.5234], ["O", "2c", 0.25, 0.25, 0.9756], ["O", "8j", 0.0216, 0.0216, 0.7462]], "relaxed_in": "r²SCAN", "starting_structure": "a guess, made by putting other elements into another crystal's structure, with its cell estimated from like compounds, by learned potentials and a fit to DFT's volumes"}, "ground_state": {"method": "r²SCAN", "program": "dft", "energy_above_hull_meV_per_atom": 0, "band_gap_eV": 2.04, "band_gap_with_spin_orbit_eV": 1.81, "magnetic_order": "none"}, "notes_on_the_results": {"notes": ["The remaining notes are on the crystal's structure and ground state.", "The crystal's relaxation began in space group P2_1/m with 20 atoms in the primitive cell, and ended within 0.03 Å of the higher symmetry of space group P4/nmm."]}, "run_times": {"this_property": ["HSE06 single point with band energies, 2 runs (20 atoms): 18 s (18 k-points, bands at 3 k-points) and 33 s (36 k-points, bands at 7 k-points) on 32 vCPUs (Intel Xeon).", "HSE06+SOC single point with band energies (20 atoms, 18 k-points, bands at 3 k-points): 15 min on 32 vCPUs (Intel Xeon).", "Together these used 8.5 vCPU-hours."]}}